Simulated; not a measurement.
{"material": "amorphous Si₈₈Mg₆Sr₆ oxide", "family": "silicate, aluminate and oxynitride glasses", "design": {"Al": 0, "Mg": 6, "Sr": 6, "La": 0, "Y": 0, "Sc": 0, "Ta": 0, "Ti": 0, "nitrogen": 0}, "nominal_atomic_percent": {"Si": 30.56, "Mg": 2.08, "Sr": 2.08, "O": 65.28}, "method": "One small cell of this glass, which a learned potential quenched from the melt. r²SCAN in the DFT code relaxed the atoms without spin, in a cell whose volume the potential had set, and HSE06 was run on the result. A gap lies between a cell's highest filled and lowest empty levels at Γ, so tail and defect states count. The formation energy is from the elements' crystals and O₂ and N₂ molecules, with no correction. The quench is many orders of magnitude faster than any real melt's, and the glass has no hydrogen or pores, so a deposited film may be denser or lighter. This composition may crystallise or unmix when it is really melted.", "check_against_measurements": "None of these values has been checked against measurements.", "atoms_in_the_cell": {"Mg": 2, "O": 53, "Si": 25, "Sr": 1}, "shows_crystalline_order": false, "formation_energy_ev_per_atom": -2.931, "r2scan_gap_ev": 4.643, "hse06_gap_ev": 5.728, "relaxation": {"converged": true, "steps": 8, "energy_change_ev": -0.063, "largest_force_left_ev_per_angstrom": 0.042}, "structure_from_the_learned_potential": {"cubic_cell_side_angstrom": 10.64, "positions_angstrom": {"Mg": [[2.79, 7.287, 3.688], [10.482, 7.966, 4.488]], "O": [[10.038, 0.625, 9.941], [2.017, 10.631, 10.043], [7.041, 0.575, 4.148], [1.673, 4.537, 6.102], [5.797, 2.668, 8.547], [5.395, 6.296, 10.285], [5.474, 8.695, 0.664], [5.421, 8.371, 8.624], [9.118, 7.191, 1.482], [0.969, 6.477, 1.198], [8.96, 2.652, 8.617], [1.249, 3.888, 0.903], [2.645, 2.452, 9.789], [9.982, 4.863, 2.484], [9.374, 9.17, 5.522], [2.773, 2.959, 4.411], [6.471, 3.039, 0.556], [7.444, 5.119, 2.152], [1.277, 8.635, 3.195], [3.764, 5.533, 4.871], [8.824, 6.835, 3.939], [9.935, 6.455, 9.804], [3.22, 4.973, 10.336], [7.556, 7.647, 9.895], [7.023, 9.162, 6.614], [1.827, 5.17, 3.319], [8.828, 0.009, 7.765], [5.674, 7.028, 6.218], [8.959, 7.888, 7.791], [2.74, 0.676, 5.843], [4.953, 4.545, 6.979], [3.119, 9.616, 1.639], [4.646, 8.261, 3.312], [0.583, 10.614, 1.542], [7.361, 0.976, 9.795], [2.086, 9.066, 7.284], [1.216, 4.286, 8.796], [0.164, 8.732, 10.537], [0.876, 6.601, 7.635], [4.484, 9.391, 6.368], [8.04, 5.356, 8.566], [6.243, 3.032, 3.269], [1.607, 7.356, 5.288], [4.501, 1.124, 3.805], [3.375, 6.717, 7.196], [5.594, 2.256, 5.791], [4.892, 4.723, 1.751], [2.005, 0.634, 3.42], [9.95, 4.506, 7.037], [4.727, 1.119, 10.407], [3.581, 6.993, 1.415], [7.462, 3.673, 6.741], [3.638, 0.443, 8.199]], "Si": [[8.62, 4.029, 7.788], [4.269, 5.718, 0.64], [4.273, 8.479, 1.768], [3.256, 0.978, 9.667], [2.466, 4.493, 4.7], [6.318, 3.935, 1.933], [5.967, 1.722, 4.251], [1.747, 9.993, 2.49], [0.856, 5.047, 1.97], [2.057, 3.898, 10.107], [4.473, 5.921, 6.328], [0.528, 10.322, 10.61], [0.794, 4.992, 7.412], [10.395, 7.279, 0.466], [6.074, 1.965, 10.008], [3.037, 1.353, 4.398], [8.615, 6.829, 8.964], [1.97, 7.493, 6.84], [5.93, 3.239, 7.021], [8.649, 9.248, 6.935], [3.197, 10.222, 6.927], [8.791, 1.066, 9.007], [8.782, 5.988, 2.579], [5.97, 7.782, 10.038], [5.63, 8.469, 7.03]], "Sr": [[7.065, 8.888, 4.069]]}}, "structure_relaxed_by_dft": {"cubic_cell_side_angstrom": 10.64, "positions_angstrom": {"Mg": [[2.81, 7.321, 3.699], [10.493, 7.996, 4.491]], "O": [[10.052, 0.607, 9.926], [2.035, 10.61, 10.021], [7.064, 0.629, 4.151], [1.651, 4.572, 6.086], [5.823, 2.66, 8.56], [5.376, 6.302, 10.263], [5.481, 8.701, 0.659], [5.434, 8.372, 8.615], [9.147, 7.191, 1.476], [0.969, 6.45, 1.172], [8.942, 2.624, 8.612], [1.224, 3.868, 0.895], [2.628, 2.444, 9.788], [9.987, 4.875, 2.51], [9.388, 9.182, 5.548], [2.768, 2.949, 4.437], [6.46, 3.035, 0.576], [7.454, 5.136, 2.144], [1.267, 8.63, 3.159], [3.76, 5.523, 4.878], [8.824, 6.871, 3.928], [9.933, 6.453, 9.791], [3.221, 4.965, 10.347], [7.555, 7.618, 9.925], [7.008, 9.154, 6.579], [1.832, 5.153, 3.306], [8.783, 10.61, 7.796], [5.658, 7.004, 6.228], [8.902, 7.853, 7.777], [2.746, 0.651, 5.834], [4.946, 4.531, 7.005], [3.122, 9.631, 1.629], [4.656, 8.296, 3.299], [0.595, 10.632, 1.529], [7.365, 0.961, 9.837], [2.086, 9.067, 7.313], [1.23, 4.304, 8.79], [0.191, 8.729, 10.529], [0.854, 6.61, 7.606], [4.466, 9.368, 6.366], [8.032, 5.324, 8.592], [6.245, 3.058, 3.287], [1.639, 7.397, 5.288], [4.51, 1.126, 3.807], [3.363, 6.706, 7.21], [5.576, 2.255, 5.804], [4.907, 4.75, 1.752], [2.001, 0.626, 3.429], [9.941, 4.503, 7.051], [4.725, 1.117, 10.41], [3.592, 7.009, 1.409], [7.46, 3.67, 6.732], [3.66, 0.469, 8.182]], "Si": [[8.609, 4.007, 7.801], [4.267, 5.729, 0.641], [4.274, 8.495, 1.759], [3.264, 0.974, 9.66], [2.462, 4.487, 4.694], [6.324, 3.95, 1.95], [5.97, 1.739, 4.257], [1.749, 9.999, 2.477], [0.845, 5.031, 1.963], [2.049, 3.892, 10.115], [4.462, 5.899, 6.342], [0.544, 10.32, 10.601], [0.785, 4.997, 7.406], [10.406, 7.279, 0.452], [6.084, 1.963, 10.029], [3.041, 1.342, 4.399], [8.594, 6.806, 8.968], [1.972, 7.502, 6.846], [5.934, 3.228, 7.031], [8.625, 9.231, 6.932], [3.198, 10.215, 6.933], [8.779, 1.041, 9.018], [8.786, 6.001, 2.585], [5.966, 7.783, 10.033], [5.626, 8.456, 7.014]], "Sr": [[7.114, 8.965, 4.013]]}}, "run_times": ["a learned potential's quench at 7 K/ps in LAMMPS, 4 melts to a run, 4 runs (398 to 400 atoms): 3,316 to 4,200 s each on 4 vCPUs (AMD EPYC).", "a learned potential's quench of 6 small cells in LAMMPS (80 atoms): 248 s on 4 vCPUs (AMD EPYC).", "r²SCAN relaxation, 6 runs (80 to 81 atoms): 29 to 106 s each on 16 vCPUs (AMD EPYC, Intel Xeon).", "r²SCAN single point, 6 runs (80 to 81 atoms): 6 to 16 s each on 16 vCPUs (AMD EPYC, Intel Xeon).", "HSE06 single point, 6 runs (80 to 81 atoms): 19 to 41 s each on 16 vCPUs (Intel Xeon)."]}